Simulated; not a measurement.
{"material": "P2₁/m V₂O₅(001) on I-42d MgGeAs₂(100)", "family": "junctions of semiconductors and insulators", "design": {"substrate": "MgGeAs2", "film": "V2O5", "fit": 1}, "method": "One abrupt interface between two stoichiometric slabs in vacuum, at 0 K, with the film strained to the substrate. Indices are on the axes of each space group's standard setting. Each crystal was relaxed beforehand in r²SCAN+rVV10 in VASP. The learned potential PET-MAD ranked its faces and endings, and with D3 chose the arrangement, and but for magnetic metals and some other magnets set the film's thinning and inner displacements and each slab's far face, which DFT holds as they are. r²SCAN+rVV10 in our DFT code (PAW, 480 eV, dipole correction) relaxed up to 6 Å on each side of the interface, and the same atoms of each slab alone, for up to three pairs of endings. The values are those of the pair with the highest work of separation less the cost of its two cuts, which is the potential's less what the bare slabs gain in DFT. Band edges are those of the unstrained bulk crystals in HSE06, plus any spin–orbit shift from r²SCAN in VASP, lined up by the atoms' potentials in each slab's middle, and followed to the interface along any field there.", "check_against_measurements": {"summary": "The valence offsets were compared with published measurements on 103 pairs, whatever face was measured, and the conduction offsets on 40, many of them derived from measured gaps. They were 0.91 and 0.93 eV off (root mean square). Half of the valence offsets were within 0.38 eV, but 19 missed by over 1 eV, and the worst by 3.9 eV. Sorted afterwards, those with a face that is said to be made neutral by a partly filled plane, or with a warning of a field, did no better than predicting no change, and those with a gap of over 6 eV were about 1.2 eV off. The work and the dipole are unchecked. About a fifth of the library was added after this comparison: most of its magnets, ordered alloys and semimetals, every crystal of over 24 atoms, and those with Pr, Nd or a noble gas.", "properties": {"valence offset": {"bar": "missed, with a mean error in a change of 0.92 eV, against a bar of 0.35 and 1.76 for predicting no change", "least_change_taken_as_resolved": "0.95 eV"}, "conduction offset": {"bar": "missed, with a mean error in a change of 0.70 eV, against a bar of 0.35 and 1.42 for predicting no change", "least_change_taken_as_resolved": "0.95 eV"}}}, "warnings": ["Nothing tests how far the two crystals would react in time, or whether this interface could be grown. Other faces, endings or oxygen contents can give very different values."], "caution": "Some of these results are doubtful; see the notes after them.", "substrate": {"formula": "MgGeAs2", "space_group": "I-42d", "lattice_lengths_A": [5.944, 5.944, 11.071], "face": "(100)", "cells_in_the_ending": 1, "outer_planes_before_relaxing": "MgGe, As₄ at 1.5 Å, Mg₂Ge₂ at 3.0 Å (the cut goes through a plane of Mg₂Ge₂, and leaves it partly filled, with MgGe)", "on_the_relaxed_bare_face": "each element's outermost atom lies at a depth of 0.0 Å for Ge, 1.2 Å for Mg and 1.4 Å for As", "hse06_gap_eV": 1.51, "r2scan_rvv10_gap_without_spin_orbit_coupling_eV": 1.25, "spin_orbit_coupling_included": true, "bare_ionisation_energy_eV": 4.68, "bare_electron_affinity_eV": 3.17}, "film": {"formula": "V2O5", "space_group": "P2_1/m", "lattice_lengths_A": [6.248, 3.549, 6.996], "face": "(001)", "cells_in_the_ending": 1, "outer_planes_before_relaxing": "O, VO at 1.5 Å, O₂ at 2.2 Å, V at 2.8 Å", "on_the_relaxed_bare_face": "each element's outermost atom lies at a depth of 0.0 Å for O and 1.5 Å for V", "note": "The lattice lengths are the unstrained crystal's, and the bare levels the strained film's.", "hse06_gap_eV": 2.83, "r2scan_rvv10_gap_without_spin_orbit_coupling_eV": 1.75, "spin_orbit_coupling_included": false, "bare_ionisation_energy_eV": 9.77, "bare_electron_affinity_eV": 6.94}, "fit": "3 cells of V₂O₅(001) on 1 of MgGeAs₂(100), with [100] along [010], in 65.8 Å² and 190 atoms; the film is strained by +4.0% and −4.9% in the plane and +0.0% along its normal", "values": {"valence_offset_eV": -2.41, "conduction_offset_eV": -1.09, "work_of_separation_J_per_m2": 1.06, "shortest_distance_across_A": 1.94, "interface_dipole_eV": 2.69, "alignment": "staggered (type II), with the lower conduction edge in V₂O₅ and the higher valence edge in MgGeAs₂"}, "standard_errors": {"work_of_separation_J_per_m2": 0.05, "valence_offset_eV": 0.2, "conduction_offset_eV": 0.2, "interface_dipole_eV": 0.32, "shortest_distance_across_A": 0.06}, "definitions": {"valence_offset_eV": "The film's valence edge less the substrate's.", "conduction_offset_eV": "The film's conduction edge less the substrate's.", "work_of_separation_J_per_m2": "The energy to part the interface into two relaxed slabs, with the film still strained.", "shortest_distance_across_A": "The shortest distance between an atom of the substrate and one of the film.", "interface_dipole_eV": "How far joining raises the film's levels against the substrate's, from where a common vacuum level puts them.", "standard_errors": "Rough allowances for tied endings, a field in a slab, charge in r²SCAN's bands or a semimetal's gap on the k-mesh. They aren't statistical, and leave out the method's own error."}, "search": ["the learned potential PET-MAD, with D3's dispersion, relaxed 64 placings of 2 pairs of endings, and has a work of separation of 1.21 J/m² for this one", "MgGeAs₂ ends, before relaxing and in one cell of its face, in MgGe, As₄ at 1.5 Å, Mg₂Ge₂ at 3.0 Å (the cut goes through a plane of Mg₂Ge₂, and leaves it partly filled, with MgGe)", "V₂O₅ ends, before relaxing and in one cell of its face, in O, VO at 1.5 Å, O₂ at 2.2 Å, V at 2.8 Å"], "other_endings": ["in the same DFT with MgGeAs₂ ending in As₂, Mg₂Ge₂ at 1.5 Å, As₄ at 3.0 Å (the cut goes through a plane of As₄, and leaves it partly filled, with As₂), which ranks 0.03 J/m² behind: valence offset −2.34 eV, conduction offset −1.02 eV, dipole +2.18 eV and work of separation 0.96 J/m², with a bare ionisation energy of 5.25 eV for MgGeAs₂ and O–As nearest across (its joined cell's furthest atom, of Mg, moved 2.36 Å; less sure, for a field in a slab, charge in r²SCAN's own bands and a rearranged joined cell)", "another pair of endings ties with the first, in this ranking or in the potential's alone, so its values could have come first"], "bonding": "shortest distance across 1.94 Å (O–Mg, the film's atom first); contacts within 1.17 times their covalent radii and 0.7 Å of both atoms' shortest: O–Mg 4.6 per nm² at 1.94–2.17 Å, O–Ge 1.5 per nm² at 1.99 Å", "structure": {"cell_A": [[5.944, 0.0, 0.0], [0.0, 11.071, 0.0], [0.0, 0.0, 60.48]], "symbols": "Mg Ge As As As As Mg Mg Ge Ge As As As As Mg Mg Ge Ge As As As As Mg Mg Ge Ge As As As As Mg Mg Ge Ge As As As As Mg Mg Ge Ge As As As As Mg Mg Ge Ge As As As As Mg Mg Ge Ge As As As As Mg Ge O O V O O V O O V O O V O O O O V O O V O O V O O V O O O O V O O V O O V O O V O O O O V O O V O O V O O V O O O O V O O V O O V O O V O O O O V O O V O O V O O V O O O O V O O V O O V O O V O O O O V O O V O O V O O V O O O O V O O V O O V O O V O O", "substrate_atoms": 64, "positions_from_the_learned_potential_A": [[0.3, 10.85, 9.07], [5.2, 6.56, 7.28], [5.16, 4.82, 8.88], [2.0, 1.57, 8.8], [0.97, 6.61, 9.05], [4.22, 9.34, 9.06], [3.05, 5.48, 10.37], [0.19, 2.73, 10.34], [2.98, 0.03, 10.39], [5.84, 8.23, 10.57], [1.45, 9.69, 11.76], [4.52, 6.86, 12.03], [4.36, 1.4, 11.9], [1.51, 4.16, 12.08], [5.94, 0.0, 13.43], [2.97, 8.3, 13.43], [5.94, 5.54, 13.43], [2.97, 2.77, 13.43], [4.46, 4.15, 14.77], [1.63, 1.38, 14.92], [1.34, 6.92, 14.92], [4.46, 9.69, 15.07], [2.97, 5.54, 16.41], [5.94, 2.77, 16.41], [2.97, 0.0, 16.41], [5.94, 8.3, 16.41], [1.49, 9.69, 17.74], [4.61, 6.92, 17.89], [4.31, 1.38, 17.89], [1.49, 4.15, 18.04], [5.94, 0.0, 19.38], [2.97, 8.3, 19.38], [5.94, 5.54, 19.38], [2.97, 2.77, 19.38], [4.46, 4.15, 20.72], [1.63, 1.38, 20.86], [1.34, 6.92, 20.86], [4.46, 9.69, 21.01], [2.97, 5.54, 22.35], [5.94, 2.77, 22.35], [2.97, 0.0, 22.35], [5.94, 8.3, 22.35], [1.49, 9.69, 23.69], [4.61, 6.92, 23.84], [4.31, 1.38, 23.84], [1.49, 4.15, 23.98], [5.94, 0.0, 25.32], [2.97, 8.3, 25.32], [5.94, 5.54, 25.32], [2.97, 2.77, 25.32], [4.49, 4.18, 26.71], [1.6, 1.34, 26.73], [1.23, 6.86, 26.94], [4.53, 9.73, 26.87], [2.97, 5.56, 28.43], [0.12, 2.73, 28.36], [3.0, 11.06, 28.17], [5.83, 8.39, 28.39], [1.89, 9.41, 29.66], [3.77, 7.72, 29.81], [3.99, 1.67, 29.65], [2.26, 3.4, 29.73], [3.33, 8.04, 32.42], [2.93, 2.41, 31.89], [3.23, 6.79, 53.2], [5.52, 6.56, 51.81], [3.66, 6.76, 51.71], [3.71, 4.77, 51.16], [1.95, 6.55, 50.82], [0.4, 6.52, 50.32], [0.16, 4.72, 49.91], [4.37, 6.6, 49.48], [4.1, 4.78, 49.07], [2.56, 4.76, 48.56], [0.81, 6.56, 48.2], [0.84, 4.57, 47.67], [4.95, 4.74, 47.6], [3.31, 6.67, 46.23], [1.17, 4.59, 46.14], [5.47, 6.52, 44.78], [3.66, 6.65, 44.69], [3.67, 4.69, 44.12], [1.9, 6.45, 43.86], [0.4, 6.62, 43.28], [0.14, 4.7, 42.89], [4.3, 6.56, 42.48], [4.04, 4.65, 42.09], [2.53, 4.8, 41.51], [0.77, 6.56, 41.25], [0.79, 4.61, 40.68], [4.92, 4.74, 40.6], [3.28, 6.67, 39.23], [1.13, 4.59, 39.14], [5.47, 6.59, 37.79], [3.65, 6.55, 37.73], [3.68, 4.72, 37.18], [1.93, 6.55, 36.83], [0.39, 6.51, 36.31], [0.13, 4.7, 35.93], [4.32, 6.55, 35.47], [4.04, 4.72, 35.14], [2.5, 4.74, 34.6], [0.75, 6.54, 34.3], [0.74, 4.63, 33.73], [4.87, 4.75, 33.59], [1.2, 4.75, 32.22], [3.23, 10.48, 53.2], [5.52, 10.25, 51.81], [3.66, 10.45, 51.71], [3.71, 8.46, 51.16], [1.95, 10.24, 50.82], [0.4, 10.21, 50.32], [0.16, 8.41, 49.91], [4.37, 10.29, 49.48], [4.1, 8.47, 49.07], [2.56, 8.46, 48.56], [0.81, 10.25, 48.2], [0.84, 8.26, 47.67], [4.95, 8.43, 47.6], [3.31, 10.36, 46.23], [1.17, 8.28, 46.14], [5.47, 10.21, 44.78], [3.66, 10.34, 44.69], [3.67, 8.38, 44.12], [1.9, 10.14, 43.86], [0.4, 10.31, 43.28], [0.14, 8.39, 42.89], [4.3, 10.25, 42.48], [4.04, 8.34, 42.09], [2.53, 8.49, 41.51], [0.77, 10.25, 41.25], [0.79, 8.3, 40.68], [4.92, 8.43, 40.6], [3.28, 10.36, 39.23], [1.13, 8.28, 39.14], [5.48, 10.2, 37.75], [3.62, 10.35, 37.72], [3.65, 8.42, 37.11], [1.93, 10.22, 36.8], [0.38, 10.23, 36.29], [0.14, 8.4, 35.81], [4.33, 10.24, 35.42], [4.04, 8.42, 35.31], [2.62, 8.36, 34.43], [0.79, 10.2, 34.14], [0.7, 8.27, 33.73], [4.91, 8.36, 33.47], [1.35, 8.11, 32.23], [3.23, 3.1, 53.2], [5.52, 2.87, 51.81], [3.66, 3.07, 51.71], [3.71, 1.08, 51.16], [1.95, 2.86, 50.82], [0.4, 2.83, 50.32], [0.16, 1.03, 49.91], [4.37, 2.91, 49.48], [4.1, 1.09, 49.07], [2.56, 1.07, 48.56], [0.81, 2.87, 48.2], [0.84, 0.88, 47.67], [4.95, 1.05, 47.6], [3.31, 2.97, 46.23], [1.17, 0.9, 46.14], [5.47, 2.83, 44.78], [3.66, 2.96, 44.69], [3.67, 1.0, 44.12], [1.9, 2.76, 43.86], [0.4, 2.93, 43.28], [0.14, 1.01, 42.89], [4.3, 2.86, 42.48], [4.04, 0.96, 42.09], [2.53, 1.11, 41.51], [0.77, 2.87, 41.25], [0.79, 0.92, 40.68], [4.92, 1.05, 40.6], [3.28, 2.97, 39.23], [1.13, 0.9, 39.14], [5.48, 2.81, 37.76], [3.64, 2.93, 37.72], [3.69, 1.02, 37.15], [1.94, 2.84, 36.81], [0.4, 2.85, 36.29], [0.16, 0.99, 35.83], [4.32, 2.87, 35.44], [4.05, 1.03, 35.15], [2.52, 1.02, 34.58], [0.76, 2.87, 34.22], [0.75, 0.9, 33.73], [4.94, 0.99, 33.56], [1.4, 1.14, 32.21]], "relaxed_positions_A": [[0.3, 10.85, 9.07], [5.2, 6.56, 7.28], [5.16, 4.82, 8.88], [2.0, 1.57, 8.8], [0.97, 6.61, 9.05], [4.22, 9.34, 9.06], [3.05, 5.48, 10.37], [0.19, 2.73, 10.34], [2.98, 0.03, 10.39], [5.84, 8.23, 10.57], [1.45, 9.69, 11.76], [4.52, 6.86, 12.03], [4.36, 1.4, 11.9], [1.51, 4.16, 12.08], [5.94, 0.0, 13.43], [2.97, 8.3, 13.43], [5.94, 5.54, 13.43], [2.97, 2.77, 13.43], [4.46, 4.15, 14.77], [1.63, 1.38, 14.92], [1.34, 6.92, 14.92], [4.46, 9.69, 15.07], [2.97, 5.54, 16.41], [5.94, 2.77, 16.41], [2.97, 0.0, 16.41], [5.94, 8.3, 16.41], [1.49, 9.69, 17.74], [4.61, 6.92, 17.89], [4.31, 1.38, 17.89], [1.49, 4.15, 18.04], [5.94, 0.0, 19.38], [2.97, 8.3, 19.38], [5.94, 5.54, 19.38], [2.97, 2.77, 19.38], [4.46, 4.15, 20.72], [1.63, 1.38, 20.86], [1.34, 6.92, 20.86], [4.46, 9.69, 21.01], [2.97, 5.54, 22.35], [5.94, 2.77, 22.35], [2.97, 0.0, 22.35], [5.94, 8.3, 22.35], [1.49, 9.69, 23.69], [4.61, 6.92, 23.84], [4.31, 1.38, 23.84], [1.49, 4.15, 23.98], [5.94, 0.0, 25.32], [2.97, 8.3, 25.32], [5.94, 5.54, 25.32], [2.97, 2.77, 25.32], [4.48, 4.18, 26.71], [1.6, 1.34, 26.73], [1.23, 6.87, 26.93], [4.52, 9.74, 26.87], [2.98, 5.57, 28.42], [0.11, 2.74, 28.36], [2.99, 11.04, 28.16], [5.82, 8.38, 28.37], [1.89, 9.41, 29.66], [3.78, 7.72, 29.81], [4.0, 1.64, 29.64], [2.28, 3.41, 29.74], [3.31, 8.03, 32.41], [2.95, 2.39, 31.88], [3.24, 6.73, 53.23], [5.53, 6.5, 51.84], [3.67, 6.7, 51.73], [3.72, 4.71, 51.18], [1.96, 6.49, 50.84], [0.41, 6.46, 50.35], [0.17, 4.66, 49.93], [4.38, 6.53, 49.5], [4.11, 4.72, 49.09], [2.57, 4.7, 48.58], [0.82, 6.5, 48.22], [0.85, 4.51, 47.69], [4.96, 4.68, 47.62], [3.33, 6.6, 46.25], [1.18, 4.53, 46.16], [5.48, 6.46, 44.8], [3.67, 6.59, 44.72], [3.68, 4.63, 44.15], [1.92, 6.39, 43.89], [0.41, 6.56, 43.3], [0.15, 4.64, 42.91], [4.31, 6.49, 42.5], [4.06, 4.58, 42.11], [2.55, 4.74, 41.53], [0.78, 6.5, 41.27], [0.8, 4.55, 40.7], [4.93, 4.68, 40.62], [3.29, 6.6, 39.26], [1.14, 4.53, 39.16], [5.48, 6.56, 37.78], [3.66, 6.5, 37.74], [3.7, 4.68, 37.2], [1.94, 6.52, 36.85], [0.41, 6.48, 36.29], [0.13, 4.67, 35.92], [4.32, 6.52, 35.49], [4.03, 4.67, 35.15], [2.5, 4.68, 34.58], [0.74, 6.53, 34.3], [0.75, 4.73, 33.7], [4.89, 4.71, 33.61], [1.17, 4.86, 32.18], [3.24, 10.42, 53.23], [5.53, 10.19, 51.84], [3.67, 10.39, 51.73], [3.72, 8.4, 51.18], [1.96, 10.18, 50.84], [0.41, 10.15, 50.35], [0.17, 8.35, 49.93], [4.38, 10.22, 49.5], [4.11, 8.41, 49.09], [2.57, 8.39, 48.58], [0.82, 10.19, 48.22], [0.85, 8.2, 47.69], [4.96, 8.37, 47.62], [3.33, 10.29, 46.25], [1.18, 8.22, 46.16], [5.48, 10.15, 44.8], [3.67, 10.28, 44.72], [3.68, 8.32, 44.15], [1.92, 10.08, 43.89], [0.41, 10.25, 43.3], [0.15, 8.33, 42.91], [4.31, 10.18, 42.5], [4.06, 8.28, 42.11], [2.55, 8.43, 41.53], [0.78, 10.19, 41.27], [0.8, 8.24, 40.7], [4.93, 8.37, 40.62], [3.29, 10.29, 39.26], [1.14, 8.22, 39.16], [5.49, 10.18, 37.74], [3.65, 10.29, 37.74], [3.67, 8.38, 37.14], [1.95, 10.2, 36.82], [0.41, 10.21, 36.27], [0.13, 8.37, 35.81], [4.32, 10.21, 35.45], [4.03, 8.36, 35.31], [2.61, 8.33, 34.44], [0.77, 10.18, 34.19], [0.68, 8.38, 33.74], [4.89, 8.33, 33.49], [1.34, 8.18, 32.24], [3.24, 3.04, 53.23], [5.53, 2.81, 51.84], [3.67, 3.01, 51.73], [3.72, 1.02, 51.18], [1.96, 2.8, 50.84], [0.41, 2.77, 50.35], [0.17, 0.97, 49.93], [4.38, 2.84, 49.5], [4.11, 1.03, 49.09], [2.57, 1.01, 48.58], [0.82, 2.81, 48.22], [0.85, 0.82, 47.69], [4.96, 0.99, 47.62], [3.33, 2.91, 46.25], [1.18, 0.84, 46.16], [5.48, 2.77, 44.8], [3.67, 2.89, 44.72], [3.68, 0.94, 44.15], [1.92, 2.7, 43.89], [0.41, 2.87, 43.3], [0.15, 0.95, 42.91], [4.31, 2.8, 42.5], [4.06, 0.89, 42.11], [2.55, 1.05, 41.53], [0.78, 2.81, 41.27], [0.8, 0.86, 40.7], [4.93, 0.99, 40.62], [3.29, 2.91, 39.26], [1.14, 0.84, 39.16], [5.49, 2.79, 37.77], [3.65, 2.87, 37.74], [3.7, 0.98, 37.17], [1.95, 2.82, 36.84], [0.41, 2.83, 36.29], [0.15, 0.97, 35.83], [4.33, 2.83, 35.46], [4.04, 0.98, 35.16], [2.52, 0.97, 34.58], [0.75, 2.84, 34.22], [0.73, 1.04, 33.73], [4.93, 0.96, 33.56], [1.41, 1.18, 32.2]], "largest_force_eV_per_A": 0.063}, "notes_on_the_results": {"known_limit": "Our DFT code often warns that a k-mesh, which is shifted off Γ, lacks the crystal's symmetry. For 107 bulk crystals with that warning, the HSE06 gaps were within 0.1 eV of VASP's. Its effect on the slabs is untested. ", "warnings": ["MgGeAs₂'s bare levels, and so the dipole, are those of its partly filled plane, and may be far from a real surface's. So may the line-up, where the crystals hardly bond.", "In r²SCAN's narrower gaps the two crystals' bands overlap, so charge that passes between them may make the offsets too small.", "The joined cell has rearranged, moving an atom of Mg in MgGeAs₂ by 1.2 Å, and another search could end elsewhere.", "The crystals have begun to react or mix, and the values include that. These atoms have lost at least half of their shortest bonds to their own crystal, and are bonded to the other: 1 Mg of MgGeAs₂ (from As to O).", "Alone, the slab of MgGeAs₂ has rearranged, moving an atom of Ge by 1.5 Å. Its bare levels are that slab's, and the work is measured against it."]}, "run_times": ["structure search with the learned potential PET-MAD and D3 (190 atoms): 616 s on 16 vCPUs (Intel Xeon).", "r²SCAN+rVV10 potentials and edges of a bulk crystal in our DFT code, 2 runs (8 to 14 atoms): 6 s each on 16 vCPUs (AMD EPYC).", "HSE06 band edges of a bulk crystal in our DFT code, 2 runs (8 to 14 atoms): 11 to 21 s each on 16 vCPUs (AMD EPYC).", "r²SCAN+rVV10 relaxation of a slab in our DFT code, 5 runs (64 to 190 atoms): 111 to 2,975 s each on 16 vCPUs (AMD EPYC, Intel Xeon).", "r²SCAN+rVV10 single point of a slab in our DFT code, 5 runs (64 to 190 atoms): 36 to 342 s each on 16 vCPUs (AMD EPYC)."]}